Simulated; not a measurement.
{"formula": "HfWAl6", "space_group": "P4/mmm", "property": "plasma frequency and Fermi velocity", "method": {"name": "r²SCAN", "program": "The DFT code and BoltzTraP2 26.3.1", "known_error": "In our tests on 28 metals, its plasma frequencies missed the measured ones by 13% in the median and were mostly too high, most of all in the magnets Fe and FeSn, at 1.7 and 2.6 times the measured."}, "notes": ["BoltzTraP2 interpolated the bands from 400 irreducible k-points. The sums over the Fermi surface are at 300 K, without spin–orbit coupling. The plasma frequency is Drude's, unscreened. All electrons are taken to have one mean free path λ, which isn't calculated. Correlations that make electrons heavier are left out."], "values": {"plasma_frequency_eV": 2.88, "rms_fermi_velocity_1e5_m_per_s": 3.84, "resistivity_times_mean_free_path_1e-16_ohm_m2": 25.0, "lowest_plasma_frequency_eV": 2.48, "highest_plasma_frequency_eV": 3.07, "resistivity_times_mean_free_path_along_best_axis_1e-16_ohm_m2": 22.1, "resistivity_times_mean_free_path_along_worst_axis_1e-16_ohm_m2": 33.9}, "structure": {"cell": {"a": 3.85, "c": 8.523}, "sites": [["Hf", "1a", 0, 0, 0], ["W", "1d", 0.5, 0.5, 0.5], ["Al", "1b", 0, 0, 0.5], ["Al", "1c", 0.5, 0.5, 0], ["Al", "4i", 0, 0.5, 0.2556]], "relaxed_in": "r²SCAN", "starting_structure": "a guess, made by putting other elements into a structure that a learned potential had relaxed, and scaling its cell"}, "ground_state": {"method": "r²SCAN", "program": "dft", "energy_above_hull_meV_per_atom": 22, "magnetic_order": "none"}, "notes_on_the_results": {"notes": ["The plasma frequency is 3.07 eV in the ab plane and 2.48 along c, with a root mean square of 2.88. On their own k-mesh, these sums have 0.34 states per eV and atom at the Fermi level.", "The resistivity times λ is 22.1 × 10⁻¹⁶ Ω m² in the ab plane and 33.9 along c, with a harmonic mean of 25.0."]}, "run_times": {"this_property": ["r²SCAN single point with band energies, 2 runs (8 atoms, 384 k-points): 10 s (bands at 72 k-points) and 12 s (bands at 165 k-points) on 4 vCPUs (AMD EPYC).", "r²SCAN single point with band energies, 3 runs (8 atoms, 384 k-points): from 6 s (bands at 400 k-points) to 8 s (bands at 320 k-points) on 16 vCPUs (AMD EPYC), summing to 21 s.", "BoltzTraP2, band interpolation and Boltzmann transport, 3 runs (8 atoms, 5 bands): from 4 s (72 irreducible k-points) to 5 s (400 irreducible k-points) on 4 vCPUs (AMD EPYC), summing to 14 s.", "Together these used 8.0 vCPU-minutes."]}}